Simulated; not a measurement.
{"series": "Wet etching by F⁻, with 3 further water molecules: Si–SiH₃, with H or F on the centre", "what_changes": "the number of F groups on the centre", "about": "These values are gathered from the members' own records, and the series may have further members that aren't given here. A pair of members is compared in the methods that have both. The methods disagree on it if two put it in opposite orders, each by more than any stated margin, and it's otherwise too close to tell if one is within that margin. Signs are counted likewise. A percentage is null where the mean size is within the margin. Agreement between methods doesn't show that they're right.", "quantities": [{"quantity": "the free-energy barrier at 25 °C, in kJ/mol, as the largest rise from the separate reactants, their complex or an intermediate", "methods_and_checks": ["Each cluster is a free molecule, whose name gives the bond that breaks after a dash, or as atoms 1 and 2 of its SMILES, and one step's rate isn't a film's etch rate. The functionals' values are def2-TZVPD single points by PySCF 2.15.1, in SMD water unless another continuum is named, on B3LYP-D4's structures, which a learned potential proposed, and with B3LYP-D4's vibrations. Any CCSD(T) is Psi4 1.11's DLPNO, with MP2's correction to the basis limit and ωB97M-V's solvation. The separate reactants are the cluster alone, and the etchant with its waters, each at 1 mol/L but for water, which is pure. Every method's barrier is along the path whose top is the lowest found by ωB97M-V, though it may start from a minimum beside that path, and every method's highest free energy is on that same path, which needn't be the lowest by the other methods. These calculations missed their check against measurements. ωB97M-V's barriers are 13 kJ/mol (17%) off on average for molecules in water, and order 49 of 53 clearly different pairs rightly, but its differences are about as far off as the measured ones are large. Against films' etch rates it's 27 kJ/mol (30%) off for Si, Ge and their compounds, and 44 (54%) too low for metals' oxides. It orders only 24 of 35 clear pairs of films rightly, and wrongly makes nitride faster than silica in dilute HF, and Ge slower than Si in H₂O₂."], "members": [{"member": "SiH₃–SiH₃", "note": "Associative.", "ωB97M-V": 86.0, "PBE0-D3(BJ)": 96.1, "r²SCAN-D4": 93.9, "LC-ωPBE-D3(BJ)": 111.0, "CCSD(T)": 98.0, "ωB97M-V in C-PCM": 81.3}, {"member": "SiH₂F–SiH₃", "note": "Associative. Its record lists a doubt.", "ωB97M-V": 58.0, "PBE0-D3(BJ)": 66.9, "r²SCAN-D4": 62.4, "LC-ωPBE-D3(BJ)": 83.1, "CCSD(T)": 63.4, "ωB97M-V in C-PCM": 57.1}, {"member": "SiHF₂–SiH₃", "note": "Associative.", "ωB97M-V": 65.7, "PBE0-D3(BJ)": 68.5, "r²SCAN-D4": 61.4, "LC-ωPBE-D3(BJ)": 83.6, "CCSD(T)": 73.4, "ωB97M-V in C-PCM": 63.0}, {"member": "SiF₃–SiH₃", "note": "Associative.", "ωB97M-V": 74.4, "PBE0-D3(BJ)": 77.1, "r²SCAN-D4": 66.9, "LC-ωPBE-D3(BJ)": 91.4, "CCSD(T)": 82.0, "ωB97M-V in C-PCM": 72.2}], "agreement": {"margin": 4.0, "all methods": {"on_each_member's_sign": {"agree": 4, "disagree": 0}, "on_each_pair's_order": {"agree": 5, "disagree": 0, "too_close_to_tell": 1}}, "PBE0-D3(BJ) against ωB97M-V": {"on_each_member's_sign": {"agree": 4, "disagree": 0}, "on_each_pair's_order": {"agree": 5, "disagree": 0, "too_close_to_tell": 1}, "mean_difference": 6.12, "mean_absolute_difference_as_percent_of_the_mean_size": 8.6, "mean_absolute_difference_in_changes_between_members_as_percent_of_their_mean_size": 30.5}, "r²SCAN-D4 against ωB97M-V": {"on_each_member's_sign": {"agree": 4, "disagree": 0}, "on_each_pair's_order": {"agree": 5, "disagree": 0, "too_close_to_tell": 1}, "mean_difference": 0.125, "mean_absolute_difference_as_percent_of_the_mean_size": 8.5, "mean_absolute_difference_in_changes_between_members_as_percent_of_their_mean_size": 59.2}, "LC-ωPBE-D3(BJ) against ωB97M-V": {"on_each_member's_sign": {"agree": 4, "disagree": 0}, "on_each_pair's_order": {"agree": 5, "disagree": 0, "too_close_to_tell": 1}, "mean_difference": 21.2, "mean_absolute_difference_as_percent_of_the_mean_size": 29.9, "mean_absolute_difference_in_changes_between_members_as_percent_of_their_mean_size": 33.9}, "CCSD(T) against ωB97M-V": {"on_each_member's_sign": {"agree": 4, "disagree": 0}, "on_each_pair's_order": {"agree": 6, "disagree": 0}, "mean_difference": 8.17, "mean_absolute_difference_as_percent_of_the_mean_size": 11.5, "mean_absolute_difference_in_changes_between_members_as_percent_of_their_mean_size": 21.5}, "ωB97M-V in C-PCM against ωB97M-V": {"on_each_member's_sign": {"agree": 4, "disagree": 0}, "on_each_pair's_order": {"agree": 6, "disagree": 0}, "mean_difference": -2.63, "mean_absolute_difference_as_percent_of_the_mean_size": 3.7, "mean_absolute_difference_in_changes_between_members_as_percent_of_their_mean_size": 12.8}}}, {"quantity": "the path's highest free energy above the separate reactants at 25 °C, in kJ/mol", "methods_and_checks": ["Each cluster is a free molecule, whose name gives the bond that breaks after a dash, or as atoms 1 and 2 of its SMILES, and one step's rate isn't a film's etch rate. The functionals' values are def2-TZVPD single points by PySCF 2.15.1, in SMD water unless another continuum is named, on B3LYP-D4's structures, which a learned potential proposed, and with B3LYP-D4's vibrations. Any CCSD(T) is Psi4 1.11's DLPNO, with MP2's correction to the basis limit and ωB97M-V's solvation. The separate reactants are the cluster alone, and the etchant with its waters, each at 1 mol/L but for water, which is pure. Every method's barrier is along the path whose top is the lowest found by ωB97M-V, though it may start from a minimum beside that path, and every method's highest free energy is on that same path, which needn't be the lowest by the other methods. These calculations missed their check against measurements. ωB97M-V's barriers are 13 kJ/mol (17%) off on average for molecules in water, and order 49 of 53 clearly different pairs rightly, but its differences are about as far off as the measured ones are large. Against films' etch rates it's 27 kJ/mol (30%) off for Si, Ge and their compounds, and 44 (54%) too low for metals' oxides. It orders only 24 of 35 clear pairs of films rightly, and wrongly makes nitride faster than silica in dilute HF, and Ge slower than Si in H₂O₂."], "members": [{"member": "SiH₃–SiH₃", "ωB97M-V": 86.0, "PBE0-D3(BJ)": 96.1, "r²SCAN-D4": 93.9, "LC-ωPBE-D3(BJ)": 111.0, "CCSD(T)": 98.0, "ωB97M-V in C-PCM": 81.3}, {"member": "SiH₂F–SiH₃", "ωB97M-V": 55.7, "PBE0-D3(BJ)": 66.9, "r²SCAN-D4": 62.4, "LC-ωPBE-D3(BJ)": 83.1, "CCSD(T)": 63.4, "ωB97M-V in C-PCM": 50.4}, {"member": "SiHF₂–SiH₃", "ωB97M-V": 51.5, "PBE0-D3(BJ)": 60.2, "r²SCAN-D4": 48.1, "LC-ωPBE-D3(BJ)": 76.2, "CCSD(T)": 65.5, "ωB97M-V in C-PCM": 45.3}, {"member": "SiF₃–SiH₃", "ωB97M-V": 51.2, "PBE0-D3(BJ)": 59.4, "r²SCAN-D4": 43.9, "LC-ωPBE-D3(BJ)": 74.3, "CCSD(T)": 63.4, "ωB97M-V in C-PCM": 45.8}], "agreement": {"margin": 4.0, "all methods": {"on_each_member's_sign": {"agree": 4, "disagree": 0}, "on_each_pair's_order": {"agree": 3, "disagree": 0, "too_close_to_tell": 3}}, "PBE0-D3(BJ) against ωB97M-V": {"on_each_member's_sign": {"agree": 4, "disagree": 0}, "on_each_pair's_order": {"agree": 5, "disagree": 0, "too_close_to_tell": 1}, "mean_difference": 9.55, "mean_absolute_difference_as_percent_of_the_mean_size": 15.6, "mean_absolute_difference_in_changes_between_members_as_percent_of_their_mean_size": 9.6}, "r²SCAN-D4 against ωB97M-V": {"on_each_member's_sign": {"agree": 4, "disagree": 0}, "on_each_pair's_order": {"agree": 5, "disagree": 0, "too_close_to_tell": 1}, "mean_difference": 0.975, "mean_absolute_difference_as_percent_of_the_mean_size": 10.4, "mean_absolute_difference_in_changes_between_members_as_percent_of_their_mean_size": 51.3}, "LC-ωPBE-D3(BJ) against ωB97M-V": {"on_each_member's_sign": {"agree": 4, "disagree": 0}, "on_each_pair's_order": {"agree": 5, "disagree": 0, "too_close_to_tell": 1}, "mean_difference": 25.0, "mean_absolute_difference_as_percent_of_the_mean_size": 41.0, "mean_absolute_difference_in_changes_between_members_as_percent_of_their_mean_size": 12.2}, "CCSD(T) against ωB97M-V": {"on_each_member's_sign": {"agree": 4, "disagree": 0}, "on_each_pair's_order": {"agree": 3, "disagree": 0, "too_close_to_tell": 3}, "mean_difference": 11.5, "mean_absolute_difference_as_percent_of_the_mean_size": 18.8, "mean_absolute_difference_in_changes_between_members_as_percent_of_their_mean_size": 17.6}, "ωB97M-V in C-PCM against ωB97M-V": {"on_each_member's_sign": {"agree": 4, "disagree": 0}, "on_each_pair's_order": {"agree": 5, "disagree": 0, "too_close_to_tell": 1}, "mean_difference": -5.4, "mean_absolute_difference_as_percent_of_the_mean_size": 8.8, "mean_absolute_difference_in_changes_between_members_as_percent_of_their_mean_size": 4.2}}}]}